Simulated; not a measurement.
{"material": "I4₁/a BaMoO₄(101) on P2/c LuTaO₄(010)", "family": "junctions of semiconductors and insulators", "design": {"substrate": "LuTaO4", "film": "BaMoO4", "fit": 1}, "method": "One abrupt interface between two stoichiometric slabs in vacuum, at 0 K, with the film strained to the substrate. Each crystal was relaxed beforehand in r²SCAN+rVV10 in VASP. The learned potential PET-MAD ranked its faces and endings, and with D3 chose the arrangement, and but for a ferromagnet set the film's thinning and inner displacements and each slab's far face, which DFT holds as they are. r²SCAN+rVV10 in our DFT code (PAW, 480 eV, dipole correction) relaxed up to 6 Å on each side of the interface, and the same atoms of each slab alone, for up to three pairs of endings. The values are those of the pair with the highest work of separation less what its two cuts cost in the potential. Band edges are those of the unstrained bulk crystals in HSE06, plus any spin–orbit shift from r²SCAN in VASP, lined up by the atoms' potentials in each slab's middle, and followed to the interface along any field there.", "check_against_measurements": {"summary": "The valence offsets were compared with published measurements on 103 pairs, whatever face was measured, and the conduction offsets on 40, many of them derived from measured gaps. They were 0.91 and 0.93 eV off (root mean square). Half of the valence offsets were within 0.38 eV, but 19 missed by over 1 eV, and the worst by 3.9 eV. Sorted afterwards, those with a face that is said to be made neutral by a partly filled plane, or with a warning of a field, did no better than predicting no change, and those with a gap of over 6 eV were about 1.2 eV off. The work and the dipole are unchecked. About a fifth of the library was added after this comparison: most of its magnets, ordered alloys and semimetals, every crystal of over 24 atoms, and those with Pr, Nd or a noble gas.", "properties": {"valence offset": {"bar": "missed, with a mean error in a change of 0.92 eV, against a bar of 0.35 and 1.76 for predicting no change", "least_change_taken_as_resolved": "0.95 eV"}, "conduction offset": {"bar": "missed, with a mean error in a change of 0.70 eV, against a bar of 0.35 and 1.42 for predicting no change", "least_change_taken_as_resolved": "0.95 eV"}}}, "known_limit": "Where our DFT code holds a lanthanide's 4f shell in the core, it uses pslibrary's PAW files with an added f projector. That projector was set by agreement with VASP, so a repeat in VASP isn't wholly independent. Our DFT code often warns that a k-mesh, which is shifted off Γ, lacks the crystal's symmetry. For 107 bulk crystals with that warning, the HSE06 gaps were within 0.1 eV of VASP's. Its effect on the slabs is untested.", "warnings": ["The 4f electrons of Lu are held in the core, as for a trivalent atom.", "Nothing tests whether the two crystals would react, or whether this interface could be grown. Other faces, endings or oxygen contents can give very different values."], "caution": "Some of these results are doubtful; see the notes after them.", "substrate": {"formula": "LuTaO4", "space_group": "P2/c", "lattice_lengths_A": [5.021, 5.373, 5.188], "face": "(010)", "cells_in_the_ending": 1, "outer_planes_before_relaxing": "O₂, Lu at 0.8 Å, Ta at 1.2 Å, O₂ at 1.9 Å", "hse06_gap_eV": 5.71, "spin_orbit_coupling_included": true, "bare_ionisation_energy_eV": 8.83, "bare_electron_affinity_eV": 3.13}, "film": {"formula": "BaMoO4", "space_group": "I4_1/a", "lattice_lengths_A": [5.588, 5.588, 12.626], "face": "(101)", "cells_in_the_ending": 1, "outer_planes_before_relaxing": "BaO, O at 0.5 Å, O at 1.0 Å, MoO at 1.4 Å", "hse06_gap_eV": 5.52, "spin_orbit_coupling_included": true, "bare_ionisation_energy_eV": 6.71, "bare_electron_affinity_eV": 1.19}, "fit": "2 cells of BaMoO₄(101) on 3 of LuTaO₄(010), with [1-1-1] along [10-1], in 77.7 Å² and 240 atoms; the film is strained by +1.9% and −1.1% in the plane and +0.0% along its normal", "values": {"valence_offset_eV": -0.39, "conduction_offset_eV": -0.58, "work_of_separation_J_per_m2": 0.64, "shortest_distance_across_A": 2.21, "interface_dipole_eV": -2.51, "alignment": "staggered (type II), with the lower conduction edge in BaMoO₄ and the higher valence edge in LuTaO₄"}, "standard_errors": {}, "definitions": {"valence_offset_eV": "The film's valence edge less the substrate's.", "conduction_offset_eV": "The film's conduction edge less the substrate's.", "work_of_separation_J_per_m2": "The energy to part the interface into two relaxed slabs, with the film still strained.", "shortest_distance_across_A": "The shortest distance between an atom of the substrate and one of the film.", "interface_dipole_eV": "How far joining raises the film's levels against the substrate's, from where a common vacuum level puts them."}, "search": ["the learned potential PET-MAD, with D3's dispersion, relaxed 32 placings, and has a work of separation of 0.63 J/m² for this one", "LuTaO₄ ends, before relaxing and in one cell of its face, in O₂, Lu at 0.8 Å, Ta at 1.2 Å, O₂ at 1.9 Å", "BaMoO₄ ends, before relaxing and in one cell of its face, in BaO, O at 0.5 Å, O at 1.0 Å, MoO at 1.4 Å"], "other_endings": [], "bonding": "shortest distance across 2.21 Å (O–Lu, the film's atom first); contacts within 1.17 times their covalent radii and 0.7 Å of both atoms' shortest: O–Lu 3.9 per nm² at 2.21–2.31 Å, Ba–O 6.4 per nm² at 2.56–2.97 Å", "structure": {"cell_A": [[5.549, 5.161, 0.0], [-9.513, 5.161, 0.0], [0.0, 0.0, 56.0]], "symbols": "O O Lu Ta O O O O Ta Lu O O O O Lu Ta O O O O Ta Lu O O O O Lu Ta O O O O Ta Lu O O O O Lu Ta O O O O Ta Lu O O O O Lu Ta O O O O Ta Lu O O O O Lu Ta O O O O Ta Lu O O O O Lu Ta O O O O Ta Lu O O O O Lu Ta O O O O Ta Lu O O O O Lu Ta O O O O Ta Lu O O O O Lu Ta O O O O Ta Lu O O O O Lu Ta O O O O Ta Lu O O O O Lu Ta O O O O Ta Lu O O Ba O O O Mo O O Mo O O O Ba Ba O O O Mo O O Mo O O O Ba Ba O O O Mo O O Mo O O O Ba Ba O O O Mo O O Mo O O O Ba Ba O O O Mo O O Mo O O O Ba Ba O O O Mo O O Mo O O O Ba Ba O O O Mo O O Mo O O O Ba Ba O O O Mo O O Mo O O O Ba", "substrate_atoms": 144, "positions_from_the_learned_potential_A": [[-2.84, 7.56, 7.15], [-0.86, 5.35, 7.15], [-4.1, 9.03, 8.11], [-1.85, 6.45, 8.24], [-8.21, 5.21, 9.0], [-0.52, 7.69, 9.0], [-0.81, 5.13, 9.82], [-2.9, 7.77, 9.81], [-1.59, 9.03, 10.51], [0.66, 6.45, 10.87], [-0.42, 8.2, 11.69], [-8.3, 4.71, 11.68], [-3.04, 7.27, 12.57], [-0.66, 5.63, 12.57], [-4.1, 9.03, 13.38], [-1.85, 6.45, 13.76], [-8.18, 5.16, 14.47], [-0.54, 7.74, 14.47], [-0.8, 5.16, 15.19], [-2.9, 7.74, 15.19], [-7.13, 3.87, 15.9], [0.66, 6.45, 16.28], [-0.4, 8.21, 17.09], [-8.33, 4.69, 17.09], [-3.04, 7.27, 17.95], [-0.66, 5.63, 17.95], [-4.1, 9.03, 18.76], [-1.85, 6.45, 19.14], [-8.18, 5.16, 19.85], [-0.54, 7.74, 19.85], [-0.8, 5.16, 20.56], [-2.9, 7.74, 20.56], [-7.13, 3.87, 21.27], [0.66, 6.45, 21.65], [-0.4, 8.21, 22.46], [-8.33, 4.69, 22.46], [-3.03, 7.26, 23.4], [-0.67, 5.62, 23.39], [-4.1, 9.02, 24.16], [-1.82, 6.47, 24.58], [-8.17, 5.16, 25.2], [-0.6, 7.84, 25.18], [-0.82, 5.29, 26.14], [-2.96, 7.82, 26.12], [-7.11, 3.93, 26.72], [0.78, 6.41, 27.15], [-0.57, 7.99, 27.85], [-7.87, 5.17, 27.84], [1.65, 2.39, 7.15], [-5.88, 5.35, 7.15], [0.39, 3.87, 8.11], [-6.87, 6.45, 8.24], [1.84, 5.21, 9.0], [-5.54, 7.69, 9.0], [-5.83, 5.13, 9.82], [1.6, 2.61, 9.81], [2.91, 3.87, 10.51], [-4.36, 6.45, 10.87], [-5.44, 8.2, 11.69], [1.74, 4.71, 11.68], [1.45, 2.11, 12.57], [-5.68, 5.63, 12.57], [0.4, 3.87, 13.38], [-6.87, 6.45, 13.76], [1.86, 5.16, 14.47], [-5.56, 7.74, 14.47], [-5.82, 5.16, 15.19], [1.6, 2.58, 15.19], [2.91, 3.87, 15.9], [-4.36, 6.45, 16.28], [-5.42, 8.21, 17.09], [1.72, 4.69, 17.09], [1.45, 2.11, 17.95], [-5.68, 5.63, 17.95], [0.4, 3.87, 18.76], [-6.87, 6.45, 19.14], [1.86, 5.16, 19.85], [-5.56, 7.74, 19.85], [-5.82, 5.16, 20.56], [1.6, 2.58, 20.56], [2.91, 3.87, 21.27], [-4.36, 6.45, 21.65], [-5.42, 8.21, 22.46], [1.72, 4.69, 22.46], [1.49, 2.11, 23.3], [-5.69, 5.62, 23.33], [0.4, 3.84, 24.15], [-6.87, 6.44, 24.51], [1.83, 5.18, 25.26], [-5.59, 7.75, 25.2], [-5.74, 5.17, 26.0], [1.5, 2.59, 25.88], [2.84, 3.79, 26.66], [-4.33, 6.51, 27.15], [-5.98, 7.74, 27.86], [1.75, 4.61, 27.89], [-3.37, 2.39, 7.15], [4.16, 5.35, 7.15], [-4.63, 3.87, 8.11], [3.17, 6.45, 8.24], [-3.18, 5.21, 9.0], [-1.05, 2.53, 9.0], [4.21, 5.13, 9.82], [-3.42, 2.61, 9.81], [-2.11, 3.87, 10.51], [0.13, 1.29, 10.87], [-0.95, 3.03, 11.69], [-3.28, 4.71, 11.68], [-3.57, 2.11, 12.57], [4.36, 5.63, 12.57], [-4.62, 3.87, 13.38], [-2.38, 1.29, 13.76], [-3.16, 5.16, 14.47], [-1.07, 2.58, 14.47], [4.22, 5.16, 15.19], [-3.43, 2.58, 15.19], [-2.11, 3.87, 15.9], [0.13, 1.29, 16.28], [-0.92, 3.05, 17.09], [-3.3, 4.69, 17.09], [-3.57, 2.11, 17.95], [4.36, 5.63, 17.95], [-4.62, 3.87, 18.76], [-2.38, 1.29, 19.14], [-3.16, 5.16, 19.85], [-1.07, 2.58, 19.85], [4.22, 5.16, 20.56], [-3.43, 2.58, 20.56], [-2.11, 3.87, 21.27], [0.13, 1.29, 21.65], [-0.92, 3.05, 22.46], [-3.3, 4.69, 22.46], [-3.56, 2.13, 23.36], [4.33, 5.63, 23.39], [-4.61, 3.91, 24.19], [3.14, 6.46, 24.55], [-3.12, 5.16, 25.26], [-1.12, 2.6, 25.22], [4.2, 5.1, 26.06], [-3.43, 2.56, 26.08], [-2.12, 3.92, 26.78], [0.07, 1.27, 26.96], [-0.87, 3.08, 27.82], [-3.28, 4.78, 27.94], [-4.35, 6.71, 48.71], [-6.89, 7.48, 48.85], [-2.15, 8.09, 48.56], [5.17, 5.03, 48.02], [-0.57, 8.19, 47.79], [-5.66, 4.74, 47.55], [-4.94, 7.91, 46.5], [-4.35, 9.58, 46.37], [1.36, 2.22, 46.21], [-2.76, 9.54, 45.59], [-3.43, 5.46, 45.42], [-6.11, 5.92, 45.12], [-2.27, 7.43, 43.85], [-4.94, 7.98, 43.61], [-5.59, 3.84, 43.36], [-7.63, 6.03, 42.88], [3.52, 3.78, 42.56], [-3.38, 5.43, 42.34], [-2.82, 8.77, 41.51], [-7.73, 5.26, 41.29], [-6.1, 8.17, 40.97], [-6.16, 5.2, 40.49], [0.73, 1.06, 40.25], [-3.93, 6.78, 40.0], [-5.68, 3.11, 38.74], [-2.8, 8.82, 38.5], [4.09, 4.69, 38.25], [-5.49, 6.88, 37.77], [-3.85, 9.79, 37.45], [0.75, 1.11, 37.23], [-6.23, 4.46, 36.4], [-5.59, 6.1, 36.18], [-3.95, 9.01, 35.86], [-4.02, 6.04, 35.38], [-6.64, 7.07, 35.14], [-1.78, 7.62, 34.89], [3.96, 3.94, 33.56], [-6.14, 4.36, 33.18], [-8.87, 5.47, 33.4], [-3.5, 7.92, 32.22], [-7.35, 5.46, 32.47], [-6.81, 7.13, 32.29], [-3.66, 5.22, 31.37], [-3.1, 6.83, 30.87], [-7.58, 5.02, 30.79], [-1.37, 6.85, 30.66], [-3.87, 7.19, 29.3], [-5.27, 3.62, 30.13], [-2.37, 1.55, 48.71], [0.64, 7.48, 48.85], [-0.17, 2.92, 48.56], [-2.36, 5.03, 48.02], [1.41, 3.03, 47.79], [1.87, 4.74, 47.55], [-2.96, 2.75, 46.5], [-2.37, 4.42, 46.37], [-0.62, 7.38, 46.21], [-0.78, 4.38, 45.59], [4.1, 5.46, 45.42], [1.42, 5.92, 45.12], [-0.29, 2.27, 43.85], [-2.96, 2.82, 43.61], [1.94, 3.84, 43.36], [-0.1, 6.03, 42.88], [-4.01, 3.78, 42.56], [4.15, 5.43, 42.34], [-0.84, 3.61, 41.51], [-0.2, 5.26, 41.29], [-4.11, 3.01, 40.97], [1.37, 5.2, 40.49], [-1.25, 6.22, 40.25], [-1.94, 1.62, 40.0], [1.85, 3.11, 38.74], [-0.82, 3.66, 38.5], [-3.44, 4.69, 38.25], [2.04, 6.88, 37.77], [-1.87, 4.63, 37.45], [-1.24, 6.27, 37.23], [1.31, 4.46, 36.4], [1.94, 6.1, 36.18], [-1.97, 3.85, 35.86], [3.52, 6.04, 35.38], [0.89, 7.07, 35.14], [0.2, 2.46, 34.89], [-3.46, 3.86, 33.63], [1.31, 4.45, 33.43], [-1.29, 5.5, 33.26], [-1.6, 2.21, 31.37], [0.27, 5.43, 32.36], [1.02, 7.03, 32.12], [3.05, 4.76, 30.88], [3.43, 6.3, 30.1], [0.13, 4.53, 30.89], [-0.73, 0.8, 29.03], [2.04, 6.97, 29.13], [1.65, 2.66, 29.87]], "relaxed_positions_A": [[-2.84, 7.56, 7.15], [-0.86, 5.35, 7.15], [-4.1, 9.03, 8.11], [-1.85, 6.45, 8.24], [-8.21, 5.21, 9.0], [-0.52, 7.69, 9.0], [-0.81, 5.13, 9.82], [-2.9, 7.77, 9.81], [-1.59, 9.03, 10.51], [0.66, 6.45, 10.87], [-0.42, 8.2, 11.69], [-8.3, 4.71, 11.68], [-3.04, 7.27, 12.57], [-0.66, 5.63, 12.57], [-4.1, 9.03, 13.38], [-1.85, 6.45, 13.76], [-8.18, 5.16, 14.47], [-0.54, 7.74, 14.47], [-0.8, 5.16, 15.19], [-2.9, 7.74, 15.19], [-7.13, 3.87, 15.9], [0.66, 6.45, 16.28], [-0.4, 8.21, 17.09], [-8.33, 4.69, 17.09], [-3.04, 7.27, 17.95], [-0.66, 5.63, 17.95], [-4.1, 9.03, 18.76], [-1.85, 6.45, 19.14], [-8.18, 5.16, 19.85], [-0.54, 7.74, 19.85], [-0.8, 5.16, 20.56], [-2.9, 7.74, 20.56], [-7.13, 3.87, 21.27], [0.66, 6.45, 21.65], [-0.4, 8.21, 22.46], [-8.33, 4.69, 22.46], [-3.04, 7.26, 23.37], [-0.66, 5.61, 23.38], [-4.11, 9.02, 24.12], [-1.83, 6.46, 24.55], [-8.18, 5.15, 25.16], [-0.56, 7.78, 25.18], [-0.82, 5.22, 26.12], [-2.96, 7.81, 26.05], [-7.12, 3.92, 26.69], [0.76, 6.44, 27.02], [-0.58, 7.98, 27.82], [-7.91, 5.17, 27.78], [1.65, 2.39, 7.15], [-5.88, 5.35, 7.15], [0.39, 3.87, 8.11], [-6.87, 6.45, 8.24], [1.84, 5.21, 9.0], [-5.54, 7.69, 9.0], [-5.83, 5.13, 9.82], [1.6, 2.61, 9.81], [2.91, 3.87, 10.51], [-4.36, 6.45, 10.87], [-5.44, 8.2, 11.69], [1.74, 4.71, 11.68], [1.45, 2.11, 12.57], [-5.68, 5.63, 12.57], [0.4, 3.87, 13.38], [-6.87, 6.45, 13.76], [1.86, 5.16, 14.47], [-5.56, 7.74, 14.47], [-5.82, 5.16, 15.19], [1.6, 2.58, 15.19], [2.91, 3.87, 15.9], [-4.36, 6.45, 16.28], [-5.42, 8.21, 17.09], [1.72, 4.69, 17.09], [1.45, 2.11, 17.95], [-5.68, 5.63, 17.95], [0.4, 3.87, 18.76], [-6.87, 6.45, 19.14], [1.86, 5.16, 19.85], [-5.56, 7.74, 19.85], [-5.82, 5.16, 20.56], [1.6, 2.58, 20.56], [2.91, 3.87, 21.27], [-4.36, 6.45, 21.65], [-5.42, 8.21, 22.46], [1.72, 4.69, 22.46], [1.48, 2.11, 23.29], [-5.68, 5.61, 23.31], [0.4, 3.83, 24.14], [-6.86, 6.43, 24.48], [1.81, 5.2, 25.23], [-5.56, 7.7, 25.2], [-5.75, 5.14, 25.97], [1.52, 2.6, 25.87], [2.87, 3.79, 26.65], [-4.33, 6.51, 27.04], [-5.99, 7.7, 27.83], [1.72, 4.64, 27.83], [-3.37, 2.39, 7.15], [4.16, 5.35, 7.15], [-4.63, 3.87, 8.11], [3.17, 6.45, 8.24], [-3.18, 5.21, 9.0], [-1.05, 2.53, 9.0], [4.21, 5.13, 9.82], [-3.42, 2.61, 9.81], [-2.11, 3.87, 10.51], [0.13, 1.29, 10.87], [-0.95, 3.03, 11.69], [-3.28, 4.71, 11.68], [-3.57, 2.11, 12.57], [4.36, 5.63, 12.57], [-4.62, 3.87, 13.38], [-2.38, 1.29, 13.76], [-3.16, 5.16, 14.47], [-1.07, 2.58, 14.47], [4.22, 5.16, 15.19], [-3.43, 2.58, 15.19], [-2.11, 3.87, 15.9], [0.13, 1.29, 16.28], [-0.92, 3.05, 17.09], [-3.3, 4.69, 17.09], [-3.57, 2.11, 17.95], [4.36, 5.63, 17.95], [-4.62, 3.87, 18.76], [-2.38, 1.29, 19.14], [-3.16, 5.16, 19.85], [-1.07, 2.58, 19.85], [4.22, 5.16, 20.56], [-3.43, 2.58, 20.56], [-2.11, 3.87, 21.27], [0.13, 1.29, 21.65], [-0.92, 3.05, 22.46], [-3.3, 4.69, 22.46], [-3.58, 2.13, 23.32], [4.34, 5.63, 23.3], [-4.61, 3.89, 24.16], [3.14, 6.44, 24.48], [-3.13, 5.16, 25.24], [-1.09, 2.55, 25.19], [4.22, 5.03, 25.86], [-3.42, 2.58, 25.99], [-2.11, 3.88, 26.77], [0.06, 1.19, 26.79], [-0.92, 2.91, 27.82], [-3.28, 4.77, 27.89], [-4.38, 6.94, 48.52], [-6.91, 7.72, 48.67], [-2.17, 8.32, 48.38], [5.14, 5.26, 47.84], [-0.6, 8.42, 47.61], [-5.69, 4.97, 47.37], [-4.97, 8.14, 46.32], [-4.37, 9.81, 46.19], [1.34, 2.45, 46.02], [-2.78, 9.77, 45.41], [-3.46, 5.7, 45.23], [-6.14, 6.15, 44.93], [-2.29, 7.66, 43.67], [-4.97, 8.21, 43.43], [-5.61, 4.08, 43.18], [-7.65, 6.26, 42.7], [3.5, 4.01, 42.38], [-3.4, 5.66, 42.16], [-2.84, 9.0, 41.33], [-7.76, 5.49, 41.11], [-6.12, 8.4, 40.79], [-6.18, 5.43, 40.3], [0.71, 1.29, 40.06], [-3.95, 7.01, 39.82], [-5.7, 3.34, 38.56], [-2.83, 9.06, 38.32], [4.06, 4.92, 38.07], [-5.51, 7.11, 37.59], [-3.87, 10.02, 37.27], [0.72, 1.34, 37.05], [-6.25, 4.69, 36.22], [-5.62, 6.33, 36.0], [-3.98, 9.24, 35.68], [-4.04, 6.27, 35.19], [-6.66, 7.3, 34.95], [-1.81, 7.85, 34.71], [3.92, 4.2, 33.26], [-6.12, 4.58, 33.06], [-8.86, 5.67, 33.21], [-3.63, 8.1, 32.01], [-7.34, 5.64, 32.3], [-6.82, 7.31, 32.08], [-3.53, 5.39, 31.22], [-3.05, 7.03, 30.73], [-7.56, 5.12, 30.65], [-1.3, 7.14, 30.73], [-3.68, 7.29, 29.09], [-5.1, 3.74, 29.97], [-2.39, 1.78, 48.52], [0.62, 7.72, 48.67], [-0.19, 3.16, 48.38], [-2.39, 5.26, 47.84], [1.39, 3.26, 47.61], [1.84, 4.97, 47.37], [-2.99, 2.98, 46.32], [-2.39, 4.65, 46.19], [-0.64, 7.61, 46.02], [-0.8, 4.61, 45.41], [4.07, 5.7, 45.23], [1.39, 6.15, 44.93], [-0.31, 2.5, 43.67], [-2.99, 3.05, 43.43], [1.92, 4.08, 43.18], [-0.12, 6.26, 42.7], [-4.03, 4.01, 42.38], [4.13, 5.66, 42.16], [-0.86, 3.84, 41.33], [-0.23, 5.49, 41.11], [-4.14, 3.24, 40.79], [1.35, 5.43, 40.3], [-1.27, 6.46, 40.06], [-1.97, 1.85, 39.82], [1.83, 3.34, 38.56], [-0.84, 3.9, 38.32], [-3.47, 4.92, 38.07], [2.02, 7.11, 37.59], [-1.89, 4.86, 37.27], [-1.26, 6.51, 37.05], [1.28, 4.69, 36.22], [1.92, 6.33, 36.0], [-2.0, 4.08, 35.68], [3.49, 6.27, 35.19], [0.87, 7.3, 34.95], [0.17, 2.69, 34.71], [-3.51, 4.14, 33.5], [1.27, 4.62, 33.22], [-1.26, 5.75, 33.19], [-1.24, 2.03, 30.74], [0.25, 5.68, 32.22], [1.16, 7.21, 31.98], [2.86, 4.83, 30.7], [3.37, 6.17, 29.68], [-0.03, 4.78, 30.76], [-1.07, 0.32, 28.48], [1.97, 7.03, 28.89], [1.3, 2.81, 29.77]], "largest_force_eV_per_A": 0.048}, "notes_on_the_results": {"warnings": ["The interface has rearranged, moving an atom of O in BaMoO₄ by 2.6 Å. The work includes that, and another search could end elsewhere."]}, "run_times": ["structure search with the learned potential PET-MAD and D3 (240 atoms): 776 s on 16 vCPUs (AMD EPYC).", "r²SCAN+rVV10 potentials and edges of a bulk crystal in our DFT code (12 atoms): 5 s on 16 vCPUs (AMD EPYC).", "HSE06 band edges of a bulk crystal in our DFT code (12 atoms): 39 s on 16 vCPUs (AMD EPYC).", "r²SCAN+rVV10 potentials and edges of a bulk crystal in our DFT code (12 atoms): 6 s on 16 vCPUs (AMD EPYC).", "HSE06 band edges of a bulk crystal in our DFT code (12 atoms): 9 s on 16 vCPUs (AMD EPYC).", "r²SCAN+rVV10 relaxation of a slab in our DFT code, 3 runs (144 to 240 atoms): 572 to 3,747 s each on 16 vCPUs (AMD EPYC, Intel Xeon).", "r²SCAN+rVV10 single point of a slab in our DFT code, 2 runs (144 to 240 atoms): 355 to 1,334 s each on 16 vCPUs (AMD EPYC).", "r²SCAN+rVV10 relaxation of a slab in our DFT code (96 atoms): 75 s on 16 vCPUs (Intel Xeon).", "r²SCAN+rVV10 single point of a slab in our DFT code (96 atoms): 57 s on 16 vCPUs (Intel Xeon)."]}